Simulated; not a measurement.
{"material": "C2/m Ni₃Sn₄(100) on Cmcm Ta₃N₅(001)", "family": "metals on semiconductors and insulators", "design": {"substrate": "Ta3N5", "film": "Ni3Sn4", "fit": 1}, "method": "One abrupt interface between two stoichiometric slabs in vacuum, at 0 K, with the film strained to the substrate. Indices are on the axes of each space group's standard setting. Each crystal was relaxed beforehand in r²SCAN+rVV10 in VASP. The learned potential PET-MAD ranked its faces and endings, and with D3 chose the arrangement, and but for magnetic metals and some other magnets set the film's thinning and inner displacements and each slab's far face, which DFT holds as they are. r²SCAN+rVV10 in our DFT code (PAW, 480 eV, dipole correction) relaxed up to 6 Å on each side of the interface, and the same atoms of each slab alone, for up to three pairs of endings. The values are those of the pair with the highest work of separation less the cost of its two cuts, which is the potential's less what the bare slabs gain in DFT. Band edges are those of the unstrained bulk crystals in HSE06, plus any spin–orbit shift from r²SCAN in VASP, lined up by the atoms' potentials in each slab's middle, and followed to the interface along any field there.", "check_against_measurements": {"summary": "The barriers were compared with published measurements on 249 pairs, whatever face was measured and with a pair's two barriers related by its measured gap, and were 0.45 eV off for electrons and 0.53 for holes (root mean square), with the largest misses on wide gaps. Their differences between two substrates under one metal beat predicting none, though for electrons only narrowly without the gaps of over 5 eV, but those between two metals on one substrate didn't: they were 0.44 eV off against 0.38, though 70% of those measured at 0.2 eV or more had the right sign. The works were compared with those of 62 pairs, mostly from liquid drops on ceramics or glass and then raised by 28% (the median by which the solid metals' calculated surface energies exceed their liquids' measured surface tensions), and were 0.76 J/m² too high on average, most of all on nitrides, SiC and diamond, and their differences were worse than predicting none (1.04 against 0.54 J/m²). The dipole is unchecked. Where two metals' barriers were calculated to differ by 0.65 eV or more, the measured difference was typically a third of that, so a ranking of metals is the calculation's, and may not hold in real contacts. The 25 electron barriers that were calculated at 0.6 eV or less, with 1.5 eV or more for holes, were 0.5 eV too low on average. About a fifth of the library was added after this comparison: most of its magnets, ordered alloys and semimetals, every crystal of over 24 atoms, and those with Pr, Nd or a noble gas. Eleven electron barriers with those metals, seven of them Cr's, were then 0.77 eV off, or 0.43 without Cr on BN, which was 2.2 eV too low. Three more were stopped unfinished.", "properties": {"electron barrier": {"bar": "missed, with an error in a change of substrate of 0.63 eV, against a bar of 0.40 and 1.31 for predicting no change", "least_change_taken_as_resolved": "0.65 eV"}, "hole barrier": {"bar": "missed, with an error in a change of substrate of 0.80 eV, against a bar of 0.40 and 1.71 for predicting no change", "least_change_taken_as_resolved": "0.8 eV"}}, "failed": {"a barrier's change between two metals on one substrate": "an error of 0.44 eV, against a bar of 0.40 and 0.38 for predicting no change", "work of separation": "an error in a change of 1.04 J/m², against a bar of 0.45 and 0.54 for predicting no change"}}, "known_limit": "Against measurements of liquid metals on crystals with a gap, this method's works of separation did worse than predicting no change. They are those of ideal, clean faces, and can be many times the measured ones, above all on diamond, SiC and nitrides. Our DFT code often warns that a k-mesh, which is shifted off Γ, lacks the crystal's symmetry. For 107 bulk crystals with that warning, the HSE06 gaps were within 0.1 eV of VASP's. Its effect on the slabs is untested.", "warnings": ["Nothing tests how far the two crystals would react in time, or whether this interface could be grown. Other faces, endings or oxygen contents can give very different values."], "substrate": {"formula": "Ta3N5", "space_group": "Cmcm", "lattice_lengths_A": [3.874, 10.24, 10.272], "face": "(001)", "cells_in_the_ending": 1, "outer_planes_before_relaxing": "TaN, N at 0.6 Å, TaN at 2.0 Å", "on_the_relaxed_bare_face": "each element's outermost atom lies at a depth of 0.0 Å for N and 0.2 Å for Ta", "hse06_gap_eV": 2.24, "r2scan_rvv10_gap_without_spin_orbit_coupling_eV": 1.58, "spin_orbit_coupling_included": true, "bare_ionisation_energy_eV": 5.39, "bare_electron_affinity_eV": 3.15}, "film": {"formula": "Ni3Sn4", "space_group": "C2/m", "lattice_lengths_A": [12.135, 4.041, 5.201], "face": "(100)", "cells_in_the_ending": 1, "outer_planes_before_relaxing": "Ni, Sn at 0.8 Å, Sn at 2.0 Å, Ni at 2.5 Å", "on_the_relaxed_bare_face": "each element's outermost atom lies at a depth of 0.0 Å for Ni and 0.6 Å for Sn", "note": "The lattice lengths are the unstrained crystal's, and the bare levels the strained film's.", "bare_work_function_eV": 4.22}, "fit": "2 cells of Ni₃Sn₄(100) on 2 of Ta₃N₅(001), with [010] along [100], in 39.7 Å² and 108 atoms; the film is strained by −1.5% and −4.1% in the plane and +2.8% along its normal", "values": {"electron_barrier_eV": 0.38, "hole_barrier_eV": 1.85, "work_of_separation_J_per_m2": 2.26, "shortest_distance_across_A": 1.97, "interface_dipole_eV": 0.68}, "standard_errors": {}, "definitions": {"electron_barrier_eV": "The substrate's conduction edge less the Fermi level.", "hole_barrier_eV": "The Fermi level less the substrate's valence edge.", "work_of_separation_J_per_m2": "The energy to part the interface into two relaxed slabs, with the film still strained.", "shortest_distance_across_A": "The shortest distance between an atom of the substrate and one of the film.", "interface_dipole_eV": "How far joining raises the film's levels against the substrate's, from where a common vacuum level puts them."}, "search": ["the learned potential PET-MAD, with D3's dispersion, relaxed 48 placings of 3 pairs of endings, and has a work of separation of 2.41 J/m² for this one", "Ta₃N₅ ends, before relaxing and in one cell of its face, in TaN, N at 0.6 Å, TaN at 2.0 Å", "Ni₃Sn₄ ends, before relaxing and in one cell of its face, in Ni, Sn at 0.8 Å, Sn at 2.0 Å, Ni at 2.5 Å"], "other_endings": ["in the same DFT with Ni₃Sn₄ ending in Sn, Ni at 0.5 Å, Ni at 1.3 Å, Sn at 1.8 Å, which ranks 0.26 J/m² behind: electron barrier 0.61 eV, hole barrier 1.63 eV, dipole +0.86 eV and work of separation 1.88 J/m², with a bare work function of 4.61 eV for Ni₃Sn₄ and Ni–N nearest across (its joined cell's furthest atom, of Ta, moved 0.35 Å)", "in the same DFT with Ni₃Sn₄ ending in Sn, Ni at 0.8 Å, Sn at 1.7 Å, Sn at 2.9 Å, which ranks 0.50 J/m² behind: electron barrier 0.27 eV, hole barrier 1.96 eV, dipole +1.09 eV and work of separation 1.64 J/m², with a bare work function of 4.51 eV for Ni₃Sn₄ and Ni–N nearest across (its joined cell's furthest atom, of Sn, moved 0.45 Å; less sure, for charge in r²SCAN's own bands)"], "bonding": "shortest distance across 1.97 Å (Ni–N, the film's atom first); contacts within 1.17 times their covalent radii and 0.7 Å of both atoms' shortest: Ni–N 10.1 per nm² at 1.97–2.01 Å, Sn–Ta 10.1 per nm² at 2.99–3.41 Å", "structure": {"cell_A": [[3.874, 0.0, 0.0], [0.0, 10.24, 0.0], [0.0, 0.0, 50.4]], "symbols": "Ta N N Ta N N N Ta Ta N N Ta N N N Ta Ta N N Ta N N N Ta Ta N N Ta N N N Ta Ta N N Ta N N N Ta Ta N N Ta N N N Ta Ta N N Ta N N N Ta Ta N N Ta N N N Ta Ta N N Ta N N N Ta Ta N N Ta N N N Ta Sn Sn Ni Ni Sn Sn Ni Sn Sn Ni Ni Sn Sn Ni Sn Sn Ni Ni Sn Sn Ni Sn Sn Ni Ni Sn Sn Ni", "substrate_atoms": 80, "positions_from_the_learned_potential_A": [[3.87, 1.46, 7.15], [1.93, 2.02, 6.88], [1.94, 4.82, 7.61], [1.94, 3.24, 8.71], [3.87, 2.51, 8.82], [1.94, 4.66, 10.22], [1.94, 1.99, 10.62], [0.0, 1.38, 10.82], [1.94, 3.75, 12.03], [0.0, 3.16, 12.17], [0.0, 0.48, 12.64], [0.0, 2.02, 13.98], [1.94, 2.69, 13.98], [0.0, 0.48, 15.33], [0.0, 3.16, 15.79], [1.94, 3.75, 15.93], [3.87, 1.37, 17.17], [1.94, 1.96, 17.31], [1.94, 4.64, 17.78], [1.94, 3.1, 19.12], [0.0, 2.43, 19.12], [1.94, 4.64, 20.46], [1.94, 1.96, 20.93], [3.87, 1.37, 21.07], [1.94, 3.75, 22.3], [0.0, 3.16, 22.44], [0.0, 0.48, 22.91], [0.0, 2.02, 24.26], [1.94, 2.69, 24.26], [0.0, 0.48, 25.6], [0.0, 3.16, 26.07], [1.94, 3.75, 26.21], [3.85, 1.37, 27.42], [1.91, 1.98, 27.62], [2.03, 4.65, 28.04], [1.9, 3.16, 29.46], [3.84, 2.43, 29.43], [1.66, 4.73, 30.66], [1.93, 2.06, 31.31], [0.04, 1.4, 31.17], [1.93, 6.58, 7.15], [3.87, 7.14, 6.88], [3.87, 9.94, 7.61], [3.87, 8.36, 8.71], [1.94, 7.63, 8.82], [0.0, 9.78, 10.22], [3.87, 7.11, 10.62], [1.94, 6.5, 10.82], [0.0, 8.87, 12.03], [1.94, 8.28, 12.17], [1.94, 5.6, 12.64], [1.94, 7.14, 13.98], [0.0, 7.81, 13.98], [1.94, 5.6, 15.33], [1.94, 8.28, 15.79], [0.0, 8.87, 15.93], [1.94, 6.49, 17.17], [0.0, 7.08, 17.31], [3.87, 9.76, 17.78], [3.87, 8.22, 19.12], [1.94, 7.55, 19.12], [3.87, 9.76, 20.46], [0.0, 7.08, 20.93], [1.94, 6.49, 21.07], [0.0, 8.87, 22.3], [1.94, 8.28, 22.44], [1.94, 5.6, 22.91], [1.94, 7.14, 24.26], [0.0, 7.81, 24.26], [1.94, 5.6, 25.6], [1.94, 8.28, 26.07], [0.0, 8.87, 26.21], [1.98, 6.49, 27.42], [0.03, 7.1, 27.62], [3.8, 9.77, 28.04], [0.04, 8.28, 29.46], [1.97, 7.55, 29.43], [0.28, 9.85, 30.66], [0.0, 7.18, 31.3], [1.9, 6.52, 31.17], [2.91, 9.48, 43.52], [0.97, 2.13, 42.55], [0.97, 9.88, 41.72], [2.91, 3.27, 41.0], [2.91, 0.76, 40.49], [0.97, 3.56, 39.32], [2.91, 2.19, 38.41], [0.95, 0.79, 37.54], [2.95, 3.62, 36.39], [2.84, 1.12, 35.77], [0.87, 9.85, 35.11], [0.9, 2.22, 34.37], [2.69, 10.08, 33.42], [0.65, 8.77, 32.3], [2.91, 4.36, 43.52], [0.97, 7.25, 42.55], [0.97, 4.76, 41.72], [2.91, 8.39, 41.0], [2.91, 5.88, 40.49], [0.97, 8.68, 39.32], [2.91, 7.31, 38.41], [1.0, 5.91, 37.54], [2.86, 8.74, 36.39], [2.98, 6.24, 35.77], [1.07, 4.73, 35.11], [1.05, 7.34, 34.37], [3.13, 4.96, 33.42], [1.3, 3.66, 32.3]], "relaxed_positions_A": [[3.87, 1.46, 7.15], [1.93, 2.02, 6.88], [1.94, 4.82, 7.61], [1.94, 3.24, 8.71], [3.87, 2.51, 8.82], [1.94, 4.66, 10.22], [1.94, 1.99, 10.62], [0.0, 1.38, 10.82], [1.94, 3.75, 12.03], [0.0, 3.16, 12.17], [0.0, 0.48, 12.64], [0.0, 2.02, 13.98], [1.94, 2.69, 13.98], [0.0, 0.48, 15.33], [0.0, 3.16, 15.79], [1.94, 3.75, 15.93], [3.87, 1.37, 17.17], [1.94, 1.96, 17.31], [1.94, 4.64, 17.78], [1.94, 3.1, 19.12], [0.0, 2.43, 19.12], [1.94, 4.64, 20.46], [1.94, 1.96, 20.93], [3.87, 1.37, 21.07], [1.94, 3.75, 22.3], [0.0, 3.16, 22.44], [0.0, 0.48, 22.91], [0.0, 2.02, 24.26], [1.94, 2.69, 24.26], [0.0, 0.48, 25.6], [0.0, 3.16, 26.07], [1.94, 3.75, 26.21], [3.84, 1.38, 27.42], [1.91, 1.97, 27.6], [1.99, 4.65, 28.04], [1.89, 3.15, 29.44], [3.84, 2.41, 29.41], [1.6, 4.71, 30.66], [1.93, 2.06, 31.28], [0.07, 1.37, 31.18], [1.93, 6.58, 7.15], [3.87, 7.14, 6.88], [3.87, 9.94, 7.61], [3.87, 8.36, 8.71], [1.94, 7.63, 8.82], [0.0, 9.78, 10.22], [3.87, 7.11, 10.62], [1.94, 6.5, 10.82], [0.0, 8.87, 12.03], [1.94, 8.28, 12.17], [1.94, 5.6, 12.64], [1.94, 7.14, 13.98], [0.0, 7.81, 13.98], [1.94, 5.6, 15.33], [1.94, 8.28, 15.79], [0.0, 8.87, 15.93], [1.94, 6.49, 17.17], [0.0, 7.08, 17.31], [3.87, 9.76, 17.78], [3.87, 8.22, 19.12], [1.94, 7.55, 19.12], [3.87, 9.76, 20.46], [0.0, 7.08, 20.93], [1.94, 6.49, 21.07], [0.0, 8.87, 22.3], [1.94, 8.28, 22.44], [1.94, 5.6, 22.91], [1.94, 7.14, 24.26], [0.0, 7.81, 24.26], [1.94, 5.6, 25.6], [1.94, 8.28, 26.07], [0.0, 8.87, 26.21], [1.97, 6.5, 27.42], [0.03, 7.09, 27.6], [3.82, 9.77, 28.04], [0.04, 8.27, 29.44], [1.97, 7.53, 29.41], [0.34, 9.83, 30.66], [0.0, 7.18, 31.28], [1.87, 6.49, 31.18], [2.91, 9.47, 43.58], [0.97, 2.12, 42.61], [0.97, 9.88, 41.79], [2.91, 3.26, 41.06], [2.91, 0.75, 40.55], [0.97, 3.55, 39.38], [2.91, 2.18, 38.48], [0.95, 0.76, 37.6], [2.94, 3.6, 36.42], [2.83, 1.1, 35.83], [0.88, 9.84, 35.15], [0.87, 2.2, 34.39], [2.71, 10.11, 33.46], [0.65, 8.78, 32.3], [2.91, 4.35, 43.58], [0.97, 7.24, 42.61], [0.97, 4.75, 41.79], [2.91, 8.38, 41.06], [2.91, 5.87, 40.55], [0.97, 8.67, 39.38], [2.91, 7.3, 38.48], [1.0, 5.88, 37.6], [2.88, 8.72, 36.42], [2.98, 6.22, 35.83], [1.06, 4.72, 35.15], [1.07, 7.32, 34.39], [3.1, 4.98, 33.46], [1.29, 3.66, 32.3]], "largest_force_eV_per_A": 0.069}, "run_times": ["structure search with the learned potential PET-MAD and D3 (108 atoms): 245 s on 16 vCPUs (AMD EPYC).", "r²SCAN+rVV10 potentials and edges of a bulk crystal in our DFT code (16 atoms): 6 s on 16 vCPUs (AMD EPYC).", "HSE06 band edges of a bulk crystal in our DFT code (16 atoms): 13 s on 16 vCPUs (AMD EPYC).", "r²SCAN+rVV10 relaxation of a slab in our DFT code, 7 runs (28 to 108 atoms): 39 to 405 s each on 16 vCPUs (AMD EPYC).", "r²SCAN+rVV10 single point of a slab in our DFT code, 7 runs (28 to 108 atoms): 24 to 348 s each on 16 vCPUs (AMD EPYC, Intel Xeon)."]}